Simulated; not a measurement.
{"formula": "Ca2Pd9Sn3", "space_group": "Cmcm", "property": "Bader charges", "method": {"name": "r²SCAN, with Bader's analysis of the density", "program": "our DFT code", "known_error": "In our tests on over 100 crystals, our DFT code's and VASP's mean charges of an element differed by 0.01 e in the median, and by about 0.3 e at most, in perchlorates, where our DFT code's match a calculation with all the electrons."}, "notes": ["Sites are numbered by element in the order of the structure's list, and are given only where an element's atoms differ by 0.05 e or more.", "A Bader charge is not an oxidation state: in a salt it's usually smaller, and in an alloy it also counts how the atoms share the space.", "Our own script averages the atoms' charges, and gives any maximum of the density on a bond between two like atoms of a non-metal or metalloid to those atoms.", "Electrons between the atoms, as in an electride, count as an atom's unless the density has a maximum there.", "The values leave out spin–orbit coupling."], "values": {"mean_charges_e": {"Ca": 1.44, "Pd": -0.51, "Sn": 0.57}, "charges_of_unlike_sites_e": {"Pd1": -0.45, "Pd2": -0.43, "Pd3": -0.45, "Pd4": -0.59}, "mean_basin_volumes_Å3": {"Ca": 13.4, "Pd": 19.5, "Sn": 18.1}}, "structure": {"cell": {"a": 13.865, "b": 8.005, "c": 9.252}, "sites": [["Ca", "8g", 0.1569, 0.1738, 0.25], ["Pd", "4c", 0, 0.8573, 0.25], ["Pd", "8f", 0, 0.3343, 0.0364], ["Pd", "8g", 0.0971, 0.552, 0.25], ["Pd", "16h", 0.1666, 0.1711, 0.5816], ["Sn", "4a", 0, 0, 0], ["Sn", "8e", 0.3211, 0, 0]], "relaxed_in": "r²SCAN", "starting_structure": "a guess, made by putting other elements into another crystal's structure, and relaxing or resizing it with learned potentials"}, "ground_state": {"method": "r²SCAN", "program": "our DFT code", "energy_above_hull_meV_per_atom": 0, "magnetic_order": "none"}, "run_times": {"this_property": ["Our DFT code, r²SCAN single point with Bader charges (28 atoms, 180 k-points): 79 s on 16 vCPUs (Intel Xeon)."]}}